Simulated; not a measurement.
{"material": "Pm-3m ZrRu(100) on Fd-3m Ca₂Ta₂O₇(100)", "family": "metals on semiconductors and insulators", "design": {"substrate": "Ca2Ta2O7", "film": "ZrRu", "fit": 1}, "method": "One abrupt interface between two stoichiometric slabs in vacuum, at 0 K, with the film strained to the substrate. Indices are on the axes of each space group's standard setting. Each crystal was relaxed beforehand in r²SCAN+rVV10 in VASP. The learned potential PET-MAD ranked its faces and endings, and with D3 chose the arrangement, and but for magnetic metals and some other magnets set the film's thinning and inner displacements and each slab's far face, which DFT holds as they are. r²SCAN+rVV10 in our DFT code (PAW, 480 eV, dipole correction) relaxed up to 6 Å on each side of the interface, and the same atoms of each slab alone, for up to three pairs of endings. The values are those of the pair with the highest work of separation less the cost of its two cuts, which is the potential's less what the bare slabs gain in DFT. Band edges are those of the unstrained bulk crystals in HSE06, plus any spin–orbit shift from r²SCAN in VASP, lined up by the atoms' potentials in each slab's middle, and followed to the interface along any field there.", "check_against_measurements": {"summary": "The barriers were compared with published measurements on 249 pairs, whatever face was measured and with a pair's two barriers related by its measured gap, and were 0.45 eV off for electrons and 0.53 for holes (root mean square), with the largest misses on wide gaps. Their differences between two substrates under one metal beat predicting none, though for electrons only narrowly without the gaps of over 5 eV, but those between two metals on one substrate didn't: they were 0.44 eV off against 0.38, though 70% of those measured at 0.2 eV or more had the right sign. The works were compared with those of 62 pairs, mostly from liquid drops on ceramics or glass and then raised by 28% (the median by which the solid metals' calculated surface energies exceed their liquids' measured surface tensions), and were 0.76 J/m² too high on average, most of all on nitrides, SiC and diamond, and their differences were worse than predicting none (1.04 against 0.54 J/m²). The dipole is unchecked. Where two metals' barriers were calculated to differ by 0.65 eV or more, the measured difference was typically a third of that, so a ranking of metals is the calculation's, and may not hold in real contacts. The 25 electron barriers that were calculated at 0.6 eV or less, with 1.5 eV or more for holes, were 0.5 eV too low on average. About a fifth of the library was added after this comparison: most of its magnets, ordered alloys and semimetals, every crystal of over 24 atoms, and those with Pr, Nd or a noble gas. Eleven electron barriers with those metals, seven of them Cr's, were then 0.77 eV off, or 0.43 without Cr on BN, which was 2.2 eV too low. Three more were stopped unfinished.", "properties": {"electron barrier": {"bar": "missed, with an error in a change of substrate of 0.63 eV, against a bar of 0.40 and 1.31 for predicting no change", "least_change_taken_as_resolved": "0.65 eV"}, "hole barrier": {"bar": "missed, with an error in a change of substrate of 0.80 eV, against a bar of 0.40 and 1.71 for predicting no change", "least_change_taken_as_resolved": "0.8 eV"}}, "failed": {"a barrier's change between two metals on one substrate": "an error of 0.44 eV, against a bar of 0.40 and 0.38 for predicting no change", "work of separation": "an error in a change of 1.04 J/m², against a bar of 0.45 and 0.54 for predicting no change"}}, "known_limit": "Against measurements of liquid metals on crystals with a gap, this method's works of separation did worse than predicting no change. They are those of ideal, clean faces, and can be many times the measured ones, above all on diamond, SiC and nitrides. Our DFT code often warns that a k-mesh, which is shifted off Γ, lacks the crystal's symmetry. For 107 bulk crystals with that warning, the HSE06 gaps were within 0.1 eV of VASP's. Its effect on the slabs is untested.", "warnings": ["Nothing tests how far the two crystals would react in time, or whether this interface could be grown. Other faces, endings or oxygen contents can give very different values."], "caution": "Some of these results are doubtful; see the notes after them.", "substrate": {"formula": "Ca2Ta2O7", "space_group": "Fd-3m", "lattice_lengths_A": [10.412, 10.412, 10.412], "face": "(100)", "cells_in_the_ending": 1, "outer_planes_before_relaxing": "O, CaTa at 1.3 Å, O at 2.0 Å, O₄ at 2.6 Å (the cut goes through a plane of O₅, and leaves it partly filled, with O)", "on_the_relaxed_bare_face": "each element's outermost atom lies at a depth of 0.0 Å for O, 1.3 Å for Ca and 1.4 Å for Ta", "hse06_gap_eV": 3.71, "r2scan_rvv10_gap_without_spin_orbit_coupling_eV": 2.78, "spin_orbit_coupling_included": true, "bare_ionisation_energy_eV": 6.58, "bare_electron_affinity_eV": 2.87}, "film": {"formula": "ZrRu", "space_group": "Pm-3m", "lattice_lengths_A": [3.254, 3.254, 3.254], "face": "(100)", "cells_in_the_ending": 1, "outer_planes_before_relaxing": "Zr, Ru at 1.6 Å", "on_the_relaxed_bare_face": "each element's outermost atom lies at a depth of 0.0 Å for Zr and 1.5 Å for Ru", "note": "The lattice lengths are the unstrained crystal's, and the bare levels the strained film's.", "bare_work_function_eV": 4.15}, "fit": "5 cells of ZrRu(100) on 1 of Ca₂Ta₂O₇(100), with [02-1] along [011], in 54.2 Å² and 117 atoms; the film is strained by +1.2% and +1.2% in the plane and −0.3% along its normal", "values": {"electron_barrier_eV": 0.66, "hole_barrier_eV": 3.05, "work_of_separation_J_per_m2": 2.31, "shortest_distance_across_A": 2.03, "interface_dipole_eV": 0.62}, "standard_errors": {}, "definitions": {"electron_barrier_eV": "The substrate's conduction edge less the Fermi level.", "hole_barrier_eV": "The Fermi level less the substrate's valence edge.", "work_of_separation_J_per_m2": "The energy to part the interface into two relaxed slabs, with the film still strained.", "shortest_distance_across_A": "The shortest distance between an atom of the substrate and one of the film.", "interface_dipole_eV": "How far joining raises the film's levels against the substrate's, from where a common vacuum level puts them."}, "search": ["the learned potential PET-MAD, with D3's dispersion, relaxed 32 placings of 2 pairs of endings, and has a work of separation of 2.25 J/m² for this one", "Ca₂Ta₂O₇ ends, before relaxing and in one cell of its face, in O, CaTa at 1.3 Å, O at 2.0 Å, O₄ at 2.6 Å (the cut goes through a plane of O₅, and leaves it partly filled, with O)", "ZrRu ends, before relaxing and in one cell of its face, in Zr, Ru at 1.6 Å"], "other_endings": ["in the same DFT with ZrRu ending in Ru, Zr at 1.6 Å, which ranks 1.18 J/m² behind: electron barrier 1.68 eV, hole barrier 2.03 eV, dipole −0.52 eV and work of separation 1.13 J/m², with a bare work function of 4.03 eV for ZrRu and Ru–O nearest across (its joined cell's furthest atom, of O, moved 1.88 Å; less sure, for a rearranged joined cell)"], "bonding": "shortest distance across 2.03 Å (Zr–O, the film's atom first); contacts within 1.17 times their covalent radii and 0.7 Å of both atoms' shortest: Zr–O 22.1 per nm² at 2.03–2.74 Å, Ru–Ta 1.8 per nm² at 3.43 Å", "structure": {"cell_A": [[7.362, 0.0, 0.0], [0.0, 7.362, 0.0], [0.0, 0.0, 44.8]], "symbols": "O Ca Ta O O O O O O Ca Ca Ta Ta O O O O O O O Ca Ca Ta Ta O O O O O O O Ca Ca Ta Ta O O O O O O O Ca Ca Ta Ta O O O O O O O Ca Ca Ta Ta O O O O O O O Ca Ca Ta Ta O O O O O O Ca Ta O Ru Zr Ru Zr Ru Zr Ru Zr Ru Zr Ru Zr Ru Zr Ru Zr Ru Zr Ru Zr Ru Zr Ru Zr Ru Zr Ru Zr Ru Zr Ru Zr Ru Zr Ru Zr Ru Zr Ru Zr", "substrate_atoms": 77, "positions_from_the_learned_potential_A": [[6.2, 1.76, 6.72], [4.04, 1.67, 8.04], [7.32, 1.8, 8.13], [0.44, 3.46, 8.6], [3.7, 3.27, 9.27], [5.98, 1.49, 9.39], [1.46, 0.63, 8.66], [6.11, 5.89, 9.22], [3.76, 0.01, 9.76], [1.92, 3.75, 10.46], [5.63, 3.79, 10.3], [5.65, 7.13, 10.4], [1.98, 0.12, 10.49], [0.13, 7.34, 11.14], [0.04, 3.69, 11.74], [2.26, 1.55, 11.62], [5.16, 5.87, 11.79], [2.34, 5.91, 11.55], [5.15, 1.34, 11.84], [3.67, 3.7, 12.36], [7.35, 5.5, 13.05], [7.35, 1.84, 13.0], [3.79, 1.86, 13.0], [3.69, 5.52, 13.06], [3.68, -0.0, 13.73], [0.0, 0.0, 14.33], [5.1, 2.26, 14.33], [2.26, 5.1, 14.33], [5.1, 5.1, 14.33], [2.26, 2.26, 14.33], [-0.0, 3.68, 14.92], [5.52, -0.0, 15.63], [1.84, -0.0, 15.63], [1.84, 3.68, 15.63], [5.52, 3.68, 15.63], [3.68, 3.68, 16.34], [3.68, -0.0, 16.93], [5.94, 5.1, 16.93], [1.42, 2.26, 16.93], [5.94, 2.26, 16.93], [1.42, 5.1, 16.93], [0.0, 0.0, 17.53], [3.68, 1.84, 18.23], [3.68, 5.52, 18.23], [0.0, 5.52, 18.23], [-0.0, 1.84, 18.23], [-0.0, 3.68, 18.94], [3.68, 3.68, 19.53], [1.42, 5.94, 19.53], [5.94, 1.42, 19.53], [1.42, 1.42, 19.53], [5.94, 5.94, 19.53], [3.68, -0.0, 20.13], [1.78, 3.68, 20.72], [5.52, 3.74, 20.78], [5.49, 0.01, 20.81], [1.84, 7.31, 20.83], [0.0, 0.01, 21.54], [7.36, 3.77, 22.11], [2.19, 1.52, 22.1], [5.21, 6.02, 22.22], [2.34, 6.08, 22.22], [5.09, 1.52, 22.07], [3.94, 3.82, 22.75], [7.32, 5.64, 23.32], [7.17, 1.79, 23.11], [3.57, 2.0, 23.29], [3.86, 5.57, 23.61], [3.87, 0.16, 24.01], [7.2, 0.11, 24.81], [2.24, 5.18, 24.68], [4.85, 5.29, 25.21], [3.16, 2.51, 25.11], [6.67, 2.61, 25.29], [1.96, 0.16, 25.05], [1.23, 3.38, 25.21], [0.02, 4.9, 25.59], [0.62, 3.15, 38.08], [1.36, 5.36, 36.82], [0.62, 3.16, 35.05], [1.36, 5.37, 33.52], [0.62, 3.16, 31.84], [1.35, 5.38, 30.32], [0.61, 3.18, 28.59], [1.35, 5.35, 27.18], [2.1, 0.21, 38.08], [2.83, 2.42, 36.82], [2.1, 0.21, 35.05], [2.83, 2.43, 33.52], [2.09, 0.22, 31.84], [2.84, 2.41, 30.32], [2.11, 0.2, 28.59], [2.88, 2.4, 27.21], [5.04, 1.68, 38.08], [5.78, 3.89, 36.82], [5.04, 1.69, 35.05], [5.78, 3.9, 33.52], [5.05, 1.68, 31.84], [5.78, 3.89, 30.2], [5.07, 1.67, 28.58], [5.85, 3.97, 26.71], [6.51, 6.1, 38.08], [7.25, 0.95, 36.82], [6.51, 6.1, 35.05], [7.25, 0.95, 33.52], [6.51, 6.11, 31.84], [7.24, 0.96, 30.18], [6.46, 6.11, 28.61], [7.08, 1.03, 26.68], [3.57, 4.63, 38.08], [4.3, 6.84, 36.82], [3.57, 4.63, 35.05], [4.31, 6.84, 33.52], [3.57, 4.63, 31.86], [4.31, 6.84, 30.27], [3.61, 4.66, 28.64], [4.4, 6.66, 27.0]], "relaxed_positions_A": [[6.2, 1.76, 6.72], [4.04, 1.67, 8.04], [7.32, 1.8, 8.13], [0.44, 3.46, 8.6], [3.7, 3.27, 9.27], [5.98, 1.49, 9.39], [1.46, 0.63, 8.66], [6.11, 5.89, 9.22], [3.76, 0.01, 9.76], [1.92, 3.75, 10.46], [5.63, 3.79, 10.3], [5.65, 7.13, 10.4], [1.98, 0.12, 10.49], [0.13, 7.34, 11.14], [0.04, 3.69, 11.74], [2.26, 1.55, 11.62], [5.16, 5.87, 11.79], [2.34, 5.91, 11.55], [5.15, 1.34, 11.84], [3.67, 3.7, 12.36], [7.35, 5.5, 13.05], [7.35, 1.84, 13.0], [3.79, 1.86, 13.0], [3.69, 5.52, 13.06], [3.68, 0.0, 13.73], [0.0, 0.0, 14.33], [5.1, 2.26, 14.33], [2.26, 5.1, 14.33], [5.1, 5.1, 14.33], [2.26, 2.26, 14.33], [0.0, 3.68, 14.92], [5.52, 0.0, 15.63], [1.84, 0.0, 15.63], [1.84, 3.68, 15.63], [5.52, 3.68, 15.63], [3.68, 3.68, 16.34], [3.68, 0.0, 16.93], [5.94, 5.1, 16.93], [1.42, 2.26, 16.93], [5.94, 2.26, 16.93], [1.42, 5.1, 16.93], [0.0, 0.0, 17.53], [3.68, 1.84, 18.23], [3.68, 5.52, 18.23], [0.0, 5.52, 18.23], [0.0, 1.84, 18.23], [0.0, 3.68, 18.94], [3.68, 3.68, 19.53], [1.42, 5.94, 19.53], [5.94, 1.42, 19.53], [1.42, 1.42, 19.53], [5.94, 5.94, 19.53], [3.68, 0.0, 20.13], [1.86, 3.65, 20.77], [5.57, 3.7, 20.64], [5.47, 0.03, 20.88], [1.85, 7.35, 20.86], [0.02, -0.03, 21.62], [7.37, 3.72, 22.01], [2.22, 1.47, 22.12], [5.11, 5.97, 22.1], [2.31, 6.08, 22.38], [5.13, 1.42, 22.14], [4.21, 3.69, 22.51], [7.05, 5.46, 23.2], [7.16, 1.91, 23.14], [3.55, 2.1, 23.45], [3.82, 5.3, 23.52], [3.88, 0.23, 24.24], [6.74, 0.38, 25.09], [2.94, 5.46, 25.22], [5.37, 5.3, 24.78], [3.99, 2.86, 25.16], [7.26, 2.93, 25.17], [1.67, -0.14, 24.49], [1.79, 3.6, 25.09], [0.59, 5.27, 25.34], [1.19, 3.41, 37.87], [1.93, 5.62, 36.61], [1.19, 3.42, 34.84], [1.93, 5.63, 33.31], [1.19, 3.42, 31.66], [1.92, 5.64, 30.15], [1.19, 3.43, 28.46], [1.95, 5.61, 27.09], [2.66, 0.47, 37.87], [3.4, 2.68, 36.61], [2.66, 0.47, 34.84], [3.4, 2.69, 33.31], [2.66, 0.48, 31.66], [3.42, 2.68, 30.16], [2.62, 0.44, 28.46], [3.45, 2.54, 27.1], [5.61, 1.94, 37.87], [6.35, 4.15, 36.61], [5.61, 1.95, 34.84], [6.35, 4.16, 33.31], [5.61, 1.95, 31.65], [6.35, 4.17, 30.0], [5.69, 1.96, 28.42], [6.34, 4.29, 26.54], [7.08, 6.36, 37.87], [7.82, 1.21, 36.61], [7.08, 6.36, 34.84], [7.82, 1.21, 33.31], [7.07, 6.37, 31.65], [7.81, 1.21, 30.04], [7.02, 6.36, 28.41], [7.64, 1.38, 26.73], [4.14, 4.89, 37.87], [4.87, 7.1, 36.61], [4.14, 4.89, 34.84], [4.87, 7.1, 33.31], [4.14, 4.9, 31.66], [4.87, 7.1, 29.93], [4.18, 4.89, 28.45], [5.0, 7.06, 26.05]], "largest_force_eV_per_A": 0.064}, "notes_on_the_results": {"warnings": ["Ca₂Ta₂O₇'s bare levels, and so the dipole, are those of its partly filled plane, and may be far from a real surface's. So may the line-up, where the crystals hardly bond.", "The joined cell has rearranged, moving an atom of O in Ca₂Ta₂O₇ by 2.2 Å, and another search could end elsewhere."]}, "run_times": ["structure search with the learned potential PET-MAD and D3 (117 atoms): 238 s on 16 vCPUs (Intel Xeon).", "r²SCAN+rVV10 potentials and edges of a bulk crystal in our DFT code (22 atoms): 8 s on 16 vCPUs (AMD EPYC).", "HSE06 band edges of a bulk crystal in our DFT code (22 atoms): 15 s on 60 vCPUs (Intel Xeon).", "r²SCAN+rVV10 relaxation of a slab in our DFT code, 6 runs (40 to 117 atoms): 21 to 418 s each on 16 vCPUs (AMD EPYC, Intel Xeon).", "r²SCAN+rVV10 single point of a slab in our DFT code, 5 runs (40 to 117 atoms): 16 to 209 s each on 16 vCPUs (Intel Xeon)."]}